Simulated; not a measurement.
{"reaction": "Ti(NH2)Cl3 + NH3 → Ti(NH2)2Cl2 + HCl", "what": "Protolysis in the gas: the NH2 of NH3 takes the place of Cl on Ti, and that leaves with its H.", "about": "One reaction of two uncharged molecules in the gas. The first is a precursor for atomic layer or chemical vapour deposition, a fragment of one or the product of its earlier exchanges, and the other a co-reactant, etchant, by-product or radical that it may meet. Such reactions run where doses overlap, and are only analogues of those on a surface. The reaction was listed by rule, so the same pair may react faster in another way, and its molecules may never have been made. Each is taken as a monomer, though some, such as BH3 and many of Al's, dimerise. Formulas show which atoms are joined, and no multiple bonds.", "method": {"program": "PySCF 2.15.1, in Gaussian basis sets with density fitting. Elements beyond Kr have scalar-relativistic core potentials, and lighter ones no relativity.", "search": "The learned potential OrbMol-v2 searched each molecule's shapes, conformers and spins. It sought the path from random guesses with the bonds half made, and by drawing the free molecules together, and followed each saddle down on both sides. Isomers of one complex are taken to interconvert freely.", "structures": "The lowest few forms of each molecule and the lowest path's saddles were relaxed in ωB97X-D3(BJ), in def2-TZVP with def2-SVP on C and H. So were that path's intermediates, and the reactants' complex and the deepest one where the potential binds them by over 34 kJ/mol, in one whole spin. That functional also gave the harmonic vibrations (by finite differences), the dipoles, the Mayer bond orders and the Hirshfeld charges, whose free atoms are spherical, spin-restricted Hartree–Fock ones.", "energies": "Single points on those structures in def2-TZVPD, with no counterpoise correction. ωB97M-V is the main method, and each molecule has the spin that is lowest in it. Open shells are unrestricted, and so is a singlet saddle, pair's complex or molecule with a partly filled d shell, where ωB97X-D3(BJ) finds that lower. Those states were tested for stability only in that functional, from which the others start. The d⁰ molecules of Cr, Ru and Os were tested too, unless a doubt says otherwise, but are taken as open shells only where all four functionals prefer that by 8 kJ/mol or more, since exact exchange favours it. Other singlet molecules are restricted and untested. r²SCAN has no exact exchange, and usually puts barriers too low. Spin–orbit coupling is left out, but for the levels of free O, OH and halogen atoms, which are from separate first-order PBE0 runs in our DFT code.", "CCSD(T)": "On restricted Hartree–Fock orbitals with a frozen core, in def2-TZVPP, plus MP2's change on going to def2-QZVPP. It isn't extrapolated to a complete basis. Transition metals' outer s and p shells, and the d shells of Ga to Br and In to I, are correlated in these valence bases with no counterpoise correction, which overbinds their saddles and complexes (by up to 26 kJ/mol, or 39%, in a few tests in MP2).", "thermal_terms": "Ideal gases at 1 bar, of rigid rotors with unscaled harmonic vibrations, each in one conformer. The entropy of modes under about 100 cm⁻¹ is damped by Grimme's formula. All the methods share these terms.", "rates": "Transition-state theory from the free reactants over each saddle, with Eckart's tunnelling. That is in series with their meeting, as hard spheres 5 Å across, and with the products' parting, by detailed balance with such a meeting (or for a single product, with its falling apart at kT/h). They're forward rates, in the limit of high pressure, with any complex in a steady state. An error of 10 kJ/mol changes one eightfold at 300 °C. The shared entropies' error can be tenfold too, and isn't in the spread."}, "known_errors": ["Against measurements on small molecules, ωB97M-V missed three of our five marks. Its reaction enthalpies are off by 7 kJ/mol on average (8%) in 27 cases with no transition metal, which passed, and by 20 (24%) in 14 with one, which missed. Its 16 rates of abstraction are off threefold on average, which passed. Its 12 other rates are off twentyfold, and their changes between like cases by 106%, which missed. The worst are its only two of transition metals: Ti(NMe2)4 with NH3 is ten million times too slow, for no known reason, and Fe(CO)4 with H2, which changes spin, 20,000 times too fast. Its 20 activation energies are off by 7 kJ/mol (42%), which missed. In that order CCSD(T), which lacks that Ti case, is off by 6%, 16%, elevenfold, eightfold and 21%. Four more cases have no calculated rate. Nearly all the rates are of silanes and germanes, and none is of Mo, W, Ru, Rh or Ir, nor of an exchange between centres, a silylation, an addition to an oxo or a transfer of O.", "In 47 random cases with a rate, most of them small, a separate search from other random starts gave one over ten times higher in 1 (2%), by 300,000 times, and over ten times lower in 2.", "DFT refines only the potential's lowest saddle for a stage, unless that fails. "], "molecules": {"Ti(NH2)Cl3": {"spin": "singlet", "reacting_bonds": ["Ti–Cl 2.18 Å, order 1.13"], "dipole_D": 3.14, "symmetry_number": 1}, "NH3": {"spin": "singlet", "reacting_bonds": ["H–N 1.01 Å, order 1.00"], "dipole_D": 1.7, "symmetry_number": 3}, "Ti(NH2)2Cl2": {"spin": "singlet", "reacting_bonds": ["Ti–N 1.85 Å, order 1.24"], "dipole_D": 3.65, "symmetry_number": 1}, "HCl": {"spin": "singlet", "reacting_bonds": ["H–Cl 1.28 Å, order 0.99"], "dipole_D": 1.26, "symmetry_number": 1}}, "reaction_enthalpy_at_298_K_kJ_mol": {"ωB97M-V": 62.5, "PW6B95-D3(BJ)": 69.7, "PBE0-D3(BJ)": 68.4, "r²SCAN-D4": 71.6, "CCSD(T)": 64.4, "range": "9.1 kJ/mol, 14% of their mean size", "signs": "agree"}, "of_which_zero_point_kJ_mol": -9.5, "reaction_entropy_at_298_K_J_mol_K": -14.4, "ωB97M-V_reaction_free_energy_at_1_bar_kJ_mol": {"100 °C": 67.6, "200 °C": 68.3, "300 °C": 68.7, "400 °C": 68.8}, "paths": [{"whole_spin": "singlet", "tries": 240, "path": "The lowest found. A lower one may exist.", "stages": [{"saddle_between": "the reactants' complex and the products' complex, by descents in DFT", "imaginary_mode_cm-1": "663i", "enthalpy_over_the_free_reactants_at_298_K_kJ_mol": {"ωB97M-V": 57.3, "PW6B95-D3(BJ)": 61.0, "PBE0-D3(BJ)": 48.3, "r²SCAN-D4": 47.7, "CCSD(T)": 60.7, "range": "13.3 kJ/mol, 24% of their mean size", "signs": "agree"}, "of_which_zero_point_kJ_mol": -6.2, "entropy_at_298_K_J_mol_K": -161.2, "parting": ["Ti–Cl 3.29 Å, order 0.19", "H–N 1.38 Å, order 0.32"], "forming": ["Ti–N 1.97 Å, order 0.88", "H–Cl 1.48 Å, order 0.63"], "charge_on_the_first_reactants_atoms_e": -0.12, "structure_Å": "Ti 0.00 0.00 0.00; Cl 2.18 0.02 0.15; Cl 0.29 -2.73 1.82; Cl -0.72 1.82 -0.97; N -0.77 -1.37 -0.94; H -1.32 -1.31 -1.78; H -0.57 -2.32 -0.64; N -0.75 -0.09 1.82; H -0.28 -1.37 2.00; H -1.76 -0.13 1.92; H -0.37 0.55 2.51"}], "lowest_complexes_found": [{"what": "the reactants' complex", "enthalpy_over_the_free_reactants_at_298_K_kJ_mol": {"ωB97M-V": -65.0, "PW6B95-D3(BJ)": -62.5, "PBE0-D3(BJ)": -64.5, "r²SCAN-D4": -63.4, "range": "2.5 kJ/mol, 4% of their mean size", "signs": "agree"}, "entropy_at_298_K_J_mol_K": -158.8, "parting": ["Ti–Cl 2.24 Å, order 1.04", "H–N 1.02 Å, order 0.96"], "forming": ["Ti–N 2.31 Å, order 0.38", "H–Cl 2.98 Å, order 0.00"], "charge_on_the_first_reactants_atoms_e": -0.23}]}], "rates": {"°C": [100, 200, 300, 400], "log10_rate_constant_cm3_per_molecule_and_s": {"ωB97M-V": [-22.9, -21.0, -19.7, -18.8], "PW6B95-D3(BJ)": [-23.4, -21.4, -20.1, -19.1], "PBE0-D3(BJ)": [-21.6, -20.0, -18.9, -18.1], "r²SCAN-D4": [-21.5, -19.9, -18.9, -18.1], "CCSD(T)": [-23.3, -21.4, -20.1, -19.1], "range": [1.9, 1.5, 1.2, 1.0]}, "ωB97M-V_log10_chance_per_collision": [-13.6, -11.8, -10.6, -9.7], "ωB97M-V_limited_at_300_°C_by": "a saddle", "ωB97M-V_tunnelling_factor_at_the_highest_saddle": [1.0, 1.0, 1.0, 1.0]}, "run_times": ["search over shapes, conformers and spins, with the learned potential OrbMol-v2, 4 runs (2 to 9 atoms): 10 to 26 s each on 4 vCPUs (AMD EPYC, Intel Xeon).", "ωB97X-D3(BJ) relaxations and vibrations, and single points in four functionals, in PySCF, 2 runs (7 to 9 atoms): 547 to 693 s each on 8 vCPUs (AMD EPYC).", "ωB97X-D3(BJ) relaxations and vibrations, and single points in four functionals, in PySCF, 2 runs (2 to 4 atoms): 8 to 16 s each on 4 vCPUs (AMD EPYC).", "search for a reaction's path, with the learned potential OrbMol-v2, 2 runs (11 atoms): 254 to 337 s each on 16 vCPUs (AMD EPYC).", "ωB97X-D3(BJ) saddle search and vibrations, and single points in four functionals, in PySCF (11 atoms): 1,264 s on 8 vCPUs (AMD EPYC).", "ωB97X-D3(BJ) relaxation of a complex, its vibrations, and single points in four functionals, in PySCF (11 atoms): 631 s on 8 vCPUs (AMD EPYC).", "CCSD(T) in a triple-zeta basis, and MP2 in that and a quadruple-zeta one, in PySCF (11 atoms): 1,352 s on 16 vCPUs (AMD EPYC).", "CCSD(T) in a triple-zeta basis, and MP2 in that and a quadruple-zeta one, in PySCF, 2 runs (7 to 9 atoms): 704 to 847 s each on 8 vCPUs (AMD EPYC).", "CCSD(T) in a triple-zeta basis, and MP2 in that and a quadruple-zeta one, in PySCF, 2 runs (2 to 4 atoms): 4 to 8 s each on 4 vCPUs (AMD EPYC)."]}